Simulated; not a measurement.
{"reaction": "Mo(CH2CHCHCH2)2 + Si2H6 → Mo(CH2CHCHCH2)2(SiH3)2", "what": "Oxidative addition in the gas: the metal inserts into the Si–SiH3 bond of Si2H6.", "abbreviations": {"CH2CHCHCH2": "butadiene"}, "about": "One reaction of two uncharged molecules in the gas. The first is a precursor for atomic layer or chemical vapour deposition, a fragment of one or the product of its earlier exchanges, and the other a co-reactant, etchant, by-product or radical that it may meet. Such reactions run where doses overlap, and are only analogues of those on a surface. The reaction was listed by rule, so the same pair may react faster in another way, and its molecules may never have been made. Each is taken as a monomer, though some, such as BH3 and many of Al's, dimerise. Formulas show which atoms are joined, and no multiple bonds.", "method": {"program": "PySCF 2.15.1, in Gaussian basis sets with density fitting. Elements beyond Kr have scalar-relativistic core potentials, and lighter ones no relativity.", "search": "The learned potential OrbMol-v2 searched each molecule's shapes, conformers and spins. It sought the path from random guesses with the bonds half made, and by drawing the free molecules together, and followed each saddle down on both sides. Isomers of one complex are taken to interconvert freely.", "structures": "The lowest few forms of each molecule and the lowest path's saddles were relaxed in ωB97X-D3(BJ), in def2-TZVP with def2-SVP on C and H. So were that path's intermediates, and the reactants' complex and the deepest one where the potential binds them by over 34 kJ/mol, in one whole spin. That functional also gave the harmonic vibrations (by finite differences), the dipoles, the Mayer bond orders and the Hirshfeld charges, whose free atoms are spherical, spin-restricted Hartree–Fock ones.", "energies": "Single points on those structures in def2-TZVPD, with no counterpoise correction. ωB97M-V is the main method, and each molecule has the spin that is lowest in it. Open shells are unrestricted, and so is a singlet saddle, pair's complex or molecule with a partly filled d shell, where ωB97X-D3(BJ) finds that lower. Those states were tested for stability only in that functional, from which the others start. The d⁰ molecules of Cr, Ru and Os were tested too, unless a doubt says otherwise, but are taken as open shells only where all four functionals prefer that by 8 kJ/mol or more, since exact exchange favours it. Other singlet molecules are restricted and untested. r²SCAN has no exact exchange, and usually puts barriers too low. Spin–orbit coupling is left out, but for the levels of free O, OH and halogen atoms, which are from separate first-order PBE0 runs in our DFT code.", "thermal_terms": "Ideal gases at 1 bar, of rigid rotors with unscaled harmonic vibrations, each in one conformer. The entropy of modes under about 100 cm⁻¹ is damped by Grimme's formula. All the methods share these terms.", "rates": "Transition-state theory from the free reactants over each saddle, with Eckart's tunnelling. That is in series with their meeting, as hard spheres 5 Å across, and with the products' parting, by detailed balance with such a meeting (or for a single product, with its falling apart at kT/h). They're forward rates, in the limit of high pressure, with any complex in a steady state. An error of 10 kJ/mol changes one eightfold at 300 °C. The shared entropies' error can be tenfold too, and isn't in the spread."}, "known_errors": ["Against measurements on small molecules, ωB97M-V missed three of our five marks. Its reaction enthalpies are off by 7 kJ/mol on average (8%) in 27 cases with no transition metal, which passed, and by 20 (24%) in 14 with one, which missed. Its 16 rates of abstraction are off threefold on average, which passed. Its 12 other rates are off twentyfold, and their changes between like cases by 106%, which missed. The worst are its only two of transition metals: Ti(NMe2)4 with NH3 is ten million times too slow, for no known reason, and Fe(CO)4 with H2, which changes spin, 20,000 times too fast. Its 20 activation energies are off by 7 kJ/mol (42%), which missed. In that order CCSD(T), which lacks that Ti case, is off by 6%, 16%, elevenfold, eightfold and 21%. Four more cases have no calculated rate. Nearly all the rates are of silanes and germanes, and none is of Mo, W, Ru, Rh or Ir, nor of an exchange between centres, a silylation, an addition to an oxo or a transfer of O.", "In 47 random cases with a rate, most of them small, a separate search from other random starts gave one over ten times higher in 1 (2%), by 300,000 times, and over ten times lower in 2.", "DFT refines only the potential's lowest saddle for a stage, unless that fails. "], "molecules": {"Mo(CH2CHCHCH2)2": {"spin": "triplet", "other_spins_over_it_kJ_mol": {"singlet": {"ωB97M-V": 16.9, "PW6B95-D3(BJ)": 13.1, "PBE0-D3(BJ)": 21.9, "r²SCAN-D4": 23.2}}, "charges_e": ["Mo +0.45"], "dipole_D": 1.31, "symmetry_number": 2}, "Si2H6": {"spin": "singlet", "reacting_bonds": ["Si–Si 2.33 Å, order 0.95"], "charges_e": ["Si +0.20"], "dipole_D": 0.0, "symmetry_number": 6}, "Mo(CH2CHCHCH2)2(SiH3)2": {"spin": "singlet", "reacting_bonds": ["Mo–Si 2.49 Å, order 0.77", "Mo–Si 2.32 Å, order 0.94"], "charges_e": ["Mo +0.34"], "dipole_D": 2.37, "symmetry_number": 1}}, "the_parted_bond_in_the_product": "Si–Si 2.80 Å, order 0.26", "reaction_enthalpy_at_298_K_kJ_mol": {"ωB97M-V": -157.2, "PW6B95-D3(BJ)": -167.1, "PBE0-D3(BJ)": -152.7, "r²SCAN-D4": -134.3, "range": "32.8 kJ/mol, 21% of their mean size", "signs": "agree"}, "of_which_zero_point_kJ_mol": 21.6, "reaction_entropy_at_298_K_J_mol_K": -209.1, "ωB97M-V_reaction_free_energy_at_1_bar_kJ_mol": {"100 °C": -79.1, "200 °C": -57.8, "300 °C": -36.5, "400 °C": -15.3}, "paths": [{"whole_spin": "singlet", "tries": 312, "path": "None was found, which doesn't show that the reaction is slow."}, {"whole_spin": "triplet", "tries": 208, "path": "The lowest found. A lower one may exist.", "stages": [{"saddle_between": "the reactants' complex and the product, by descents in DFT", "imaginary_mode_cm-1": "740i", "enthalpy_over_the_free_reactants_at_298_K_kJ_mol": {"ωB97M-V": 24.4, "PW6B95-D3(BJ)": 7.5, "PBE0-D3(BJ)": 13.6, "r²SCAN-D4": 18.4, "range": "16.9 kJ/mol, 106% of their mean size", "signs": "agree"}, "of_which_zero_point_kJ_mol": 6.7, "entropy_at_298_K_J_mol_K": -182.1, "parting": ["Si–Si 2.46 Å, order 0.66"], "forming": ["Mo–Si 3.05 Å, order 0.23", "Mo–Si 2.48 Å, order 0.68"], "other_bonds_between_the_two": ["Mo–H 2.35 Å, order 0.14"], "charge_on_the_first_reactants_atoms_e": 0.15, "spin_on_them": 1.51, "structure_Å": "Mo 0.00 0.00 0.00; C -1.39 1.14 -1.41; H -2.37 0.76 -1.73; H -1.40 2.17 -1.05; C -0.26 0.68 -2.16; H -0.39 -0.07 -2.94; C 1.06 0.95 -1.73; H 1.88 0.45 -2.24; C 1.28 1.69 -0.51; H 2.31 1.73 -0.15; H 0.74 2.64 -0.37; C 0.34 -1.07 2.00; H 0.32 -0.57 2.97; H -0.27 -1.97 1.94; C 1.58 -1.02 1.28; H 2.41 -0.43 1.67; C 1.67 -1.49 -0.05; H 2.59 -1.29 -0.60; C 0.50 -2.00 -0.71; H -0.14 -2.72 -0.18; H 0.60 -2.22 -1.78; Si -0.83 2.22 1.91; H -0.96 3.40 1.01; H 0.59 2.09 2.34; H -1.62 2.51 3.14; Si -2.12 0.24 1.26; H -2.05 -1.07 0.42; H -3.36 0.92 0.77; H -2.39 -0.25 2.64"}]}], "rates": {"whole_spin": "triplet", "caution": "The singlet path has no rate, and may lie lower, so the real rate may be far higher than the one given.", "°C": [100, 200, 300, 400], "log10_rate_constant_cm3_per_molecule_and_s": {"ωB97M-V": [-19.2, -18.3, -17.7, -17.2], "PW6B95-D3(BJ)": [-16.8, -16.5, -16.2, -15.9], "PBE0-D3(BJ)": [-17.7, -17.1, -16.7, -16.4], "r²SCAN-D4": [-18.3, -17.7, -17.2, -16.8], "range": [2.4, 1.8, 1.5, 1.3]}, "ωB97M-V_log10_chance_per_collision": [-9.7, -8.9, -8.3, -7.9], "ωB97M-V_limited_at_300_°C_by": "a saddle", "ωB97M-V_tunnelling_factor_at_the_highest_saddle": [1.4, 1.2, 1.2, 1.1]}, "doubts": ["A single product has to lose its energy in collisions, so at a reactor's low pressure the rate can be far lower, or the product may fall apart in another way.", "The singlet path has no rate, and may lie lower, so the real rate may be far higher than the one given.", "Some of these results are doubtful; see the notes after them."], "notes_on_the_results": {"doubts": ["In ωB97X-D3(BJ) Mo(CH2CHCHCH2)2(SiH3)2 has a singlet form at least 12 kJ/mol lower, in which a new Si–Si bond has formed, so it may not last.", "The rate is the triplet path's, which the products in their lowest spins can reach only by a change of spin. That crossing wasn't calculated, and can make it far slower, unless they can first form in that spin at little cost.", "In the product the parted bond is only 0.47 Å longer than it was, so some of it remains, as a bridge or as in a σ complex."]}, "run_times": ["search over shapes, conformers and spins, with the learned potential OrbMol-v2, 2 runs (8 to 21 atoms): 16 to 159 s each on 4 vCPUs (Intel Xeon).", "ωB97X-D3(BJ) relaxations and vibrations, and single points in four functionals, in PySCF, 2 runs (21 to 29 atoms): 2,442 to 7,085 s each on 16 vCPUs (AMD EPYC, Intel Xeon).", "ωB97X-D3(BJ) relaxations and vibrations, and single points in four functionals, in PySCF (8 atoms): 60 s on 4 vCPUs (AMD EPYC).", "search over shapes, conformers and spins, with the learned potential OrbMol-v2 (29 atoms): 383 s on 16 vCPUs (AMD EPYC).", "search for a reaction's path, with the learned potential OrbMol-v2, 4 runs (29 atoms): 991 to 2,323 s each on 16 vCPUs (AMD EPYC, Intel Xeon).", "ωB97X-D3(BJ) saddle search and vibrations, and single points in four functionals, in PySCF (29 atoms): 9,111 s on 16 vCPUs (AMD EPYC).", "ωB97X-D3(BJ) relaxation of a complex, its vibrations, and single points in four functionals, in PySCF (29 atoms): 5,459 s on 16 vCPUs (AMD EPYC)."]}